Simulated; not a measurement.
{"formula": "Na6CaO4", "space_group": "P6_3mc", "property": "effective masses", "method": {"name": "r²SCAN without spin–orbit coupling or phonons, as the bare bands' conductivity masses, averaged over each edge's carriers at 300 K", "program": "The DFT code and BoltzTraP2 26.3.1", "known_error": "We have no test on bands as narrow as its holes', whose masses depend strongly on the functional, and whose real carriers often hop as small polarons, while in our tests the electrons' masses of 12 semiconductors were 8% off HSE06's."}, "notes": ["A carrier's mass is the harmonic mean over directions.", "The distance to the next band is the least at one k-point, among the states within 0.1 eV of the edge.", "Coordinates of k are in the reciprocal axes of the conventional cell.", "The remaining notes are on the crystal's structure and ground state.", "The gap in r²SCAN is typically 20 to 30% too narrow, by our tests."], "caution": "Some of these results are doubtful; see the notes after them.", "structure": {"cell": {"a": 7.869, "c": 5.957}, "sites": [["Na", "6c", 0.1344, 0.8656, 0], ["Na", "6c", 0.4601, 0.5399, 0.3307], ["Ca", "2b", "1/3", "2/3", 0.7296], ["O", "2b", "1/3", "2/3", 0.0911], ["O", "6c", 0.1816, 0.8184, 0.6064]], "relaxed_in": "r²SCAN", "starting_structure": "a guess, made by putting other elements into a known structure and scaling its cell"}, "values": {"electron_mass_mₑ": 0.43, "electron_masses_by_direction_mₑ": {"in the ab plane": 0.42, "along c": 0.44}, "electron_density_of_states_mass_mₑ": 0.42, "effective_density_of_conduction_states_at_300_K_per_cm3": 6.8e+18, "conduction_bottom_at": "Γ", "distance_to_the_next_conduction_band_eV": 2.63, "hole_mass_mₑ": 13, "hole_masses_by_direction_mₑ": {"in the ab plane": 17, "along c": 8.3}, "hole_density_of_states_mass_mₑ": 23, "effective_density_of_valence_states_at_300_K_per_cm3": 2.8e+21, "valence_top_at": "near k = (0.48, 0.04, 0.38)", "distance_to_the_next_valence_band_eV": 0.0}, "ground_state": {"method": "r²SCAN", "program": "dft", "energy_above_hull_meV_per_atom": 103, "magnetic_order": "none"}, "notes_on_the_results": {"notes": ["A check of the slopes at some points suggests that the interpolation makes the holes about 7% too light.", "The remaining notes are on the crystal's structure and ground state.", "Another structure of this formula, one built by analogy in space group P4_2/nmc, lies 77 meV per atom below the crystal."]}, "run_times": {"this_property": ["r²SCAN single point with band energies, 2 runs (22 atoms, 36 k-points): 25 s (bands at 1 k-point) and 52 s (bands at 24 k-points) on 4 vCPUs (Intel Xeon).", "r²SCAN single point with band energies, 4 runs (22 atoms, 36 k-points): from 18 s (bands at 74 k-points) to 49 s (bands at 320 k-points) on 16 vCPUs (Intel Xeon), summing to 2.3 min.", "BoltzTraP2, band interpolation and Boltzmann transport (22 atoms, 17 bands, 193 irreducible k-points): 10 s on 4 vCPUs (AMD EPYC).", "Together these used 43 vCPU-minutes."]}}